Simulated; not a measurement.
{"formula": "SrCaAt4", "space_group": "P2/m", "property": "relaxed structure and formation energy", "method": {"name": "r²SCAN+rVV10", "program": "our DFT code", "known_error": "On layered crystals in our tests, it missed measured formation enthalpies by 0.08 eV per atom and volumes by 1.9% on average."}, "notes": ["A learned potential took the relaxation's first steps, and DFT finished it. No distortion of lower symmetry was looked for, except any that an order of spins or orbitals brings, so the crystal may be unstable against one.", "The values with spin–orbit coupling rest on a further run, with no atom moved. All the others leave it out. In our tests on six compounds, our DFT code and VASP differed by 0.01 eV per atom on average in the coupling's effect on the formation energy.", "The hull is built from a list of measured and predicted phases of these elements, in the same method. Most of those were relaxed by a learned potential and then loosely by DFT, which in a few left the potential's cell as it was.", "A label such as At1 counts that element's sites, in the structure's order.", "Nearly all the compounds of At from which the hull is built are copies of like elements' compounds, so a missing competing phase is likelier than usual.", "Spin–orbit coupling, left out unless a result names it, is strong in At. In our r²SCAN tests it raised four astatides' formation energies by 0.2 eV per At atom, lowered KAtF₄'s by as much, and narrowed the astatides' gaps by up to 0.9 eV.", "Astatine has no stable isotope, so this crystal is radioactive.", "The gap in r²SCAN+rVV10 is typically 20 to 30% too narrow, by our tests.", "With spin–orbit coupling a gap in r²SCAN+rVV10 is usually too narrow, so it needn't be nearer the real one than the gap without."], "values": {"formation_energy_eV_per_atom": -1.622, "energy_above_hull_meV_per_atom": 4, "band_gap_eV": 3.4, "gap_is_direct": true, "least_direct_gap_eV": 3.4, "density_g_per_cm3": 5.88, "volume_Å3_per_atom": 45.54, "magnetic_order": "none", "formation_energy_with_spin_orbit_eV_per_atom": -1.473, "band_gap_with_spin_orbit_eV": 2.55, "least_direct_gap_with_spin_orbit_eV": 2.55, "dimensions_of_bonding": 2, "is_polar": false, "nearest_neighbours_Å": {"Ca–At": 3.24, "Sr–At": 3.36}, "neighbours": {"Sr": "6 At at 3.36 Å [SrAt₆ octahedron]", "Ca": "6 At at 3.24 Å [CaAt₆ octahedron]", "At1": "2 Ca at 3.24 Å and 1 Sr at 3.36 Å", "At2": "1 Ca at 3.24 Å and 2 Sr at 3.36 Å"}, "lowest_mixture_of_other_formulas": [{"formula": "CaAt2", "space_group": "P-3m1", "share_of_atoms": 0.5, "formation_energy_eV_per_atom": -1.583, "structure_is_by_analogy": true}, {"formula": "SrAt2", "space_group": "P-3m1", "share_of_atoms": 0.5, "formation_energy_eV_per_atom": -1.669, "structure_is_by_analogy": true}], "energy_above_that_mixture_meV_per_atom": 4}, "structure": {"cell": {"a": 7.222, "b": 4.662, "c": 8.115, "beta": 90.17}, "sites": [["Sr", "1a", 0, 0, 0], ["Ca", "1f", 0, 0.5, 0.5], ["At", "2m", 0.2585, 0, 0.3445], ["At", "2n", 0.2673, 0.5, 0.8217]], "relaxed_in": "r²SCAN+rVV10", "before_relaxation": {"source": "a guess, made by putting other elements into another crystal's structure, with its cell estimated from like compounds, by learned potentials and a fit to DFT's volumes", "space_group": "P2/m", "cell": {"a": 7.431, "b": 4.598, "c": 8.006, "beta": 90.23}, "sites": [["Sr", "1a", 0, 0, 0], ["Ca", "1f", 0, 0.5, 0.5], ["At", "2m", 0.2638, 0, 0.3454], ["At", "2n", 0.2726, 0.5, 0.8198]]}}, "notes_on_the_results": {"notes": ["The strongest bonds, judged by their lengths, form layers, and the shortest contact between those is At–At at 4.30 Å.", "The formation energy is relative to fcc Sr (ferromagnetic in r²SCAN+rVV10, unlike the real metal; the moments lower that metal by about 8 meV per Sr atom), fcc Ca and solid At₂ (a calculated form, as the solid has never been made).", "Another structure of this formula, one built by analogy with a form of SrCaI₄, in space group Pbcn, lies 44 meV per atom above the crystal.", "The relaxed crystal is itself among the listed phases, one built by analogy with a form of SrCaI₄.", "No moments survive from a start with parallel spins.", "The band gap is direct, at Γ."]}, "run_times": {"relaxation_and_ground_state": ["The learned potential PET-MAD, first guess at the structure, which DFT may not use (6 atoms): 9 s on 4 vCPUs (AMD EPYC).", "Our DFT code, r²SCAN+rVV10 single point, 2 runs (6 atoms): 21 s (24 k-points) and 71 s (36 k-points, spin-polarised) on 4 vCPUs (Intel Xeon).", "Our DFT code, r²SCAN+rVV10 relaxation (6 atoms, 36 k-points, 30 steps): 12 min on 4 vCPUs (Intel Xeon).", "Our DFT code, r²SCAN+rVV10 relaxation (6 atoms, 144 k-points, 6 steps): 57 s on 16 vCPUs (Intel Xeon).", "Our DFT code, r²SCAN+rVV10 single point with band energies (6 atoms, 48 k-points, bands at 84 k-points): 12 s on 16 vCPUs (Intel Xeon).", "Our DFT code, r²SCAN+rVV10 single point with band energies (6 atoms, 48 k-points, bands at 5 k-points): 31 s on 4 vCPUs (Intel Xeon).", "Our DFT code, r²SCAN+rVV10+SOC single point with band energies, 2 runs (6 atoms, 24 k-points): 46 s (bands at 13 k-points) and 6.2 min (with a search for the band edges over many further k-points) on 16 vCPUs (Intel Xeon).", "Together these used 3.1 vCPU-hours."]}}